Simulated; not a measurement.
{"series": "Thermal ALD from Ru(PhEt)(chd) and O2", "what_changes": "the film or its face", "about": "These values are gathered from the members' own records, and the series may have further members that aren't given here. A pair of members is compared in the methods that have both. The methods disagree on it if two put it in opposite orders, each by more than any stated margin, and it's otherwise too close to tell if one is within that margin. Signs are counted likewise. A percentage is null where the mean size is within the margin. Agreement between methods doesn't show that they're right.", "quantities": [{"quantity": "the lowest temperature at which the film grows, limited or not, in K", "methods_and_checks": ["Our own mean-field simulations of thermal ALD on one face of the film, every 25 °C from 50 to 650 °C, with rate constants from plane-wave DFT: rev-vdW-DF2's structures and vibrations, and each functional's single points. Doses are 10 Pa of the precursor for 2 s and 100 Pa of each co-reactant for 10 s. optB88-vdW is close kin to rev-vdW-DF2, and RPBE has no dispersion, which can give a molecule a false barrier to landing. The model has only the film's own surface and buries free carbon only where a quantity says so, so it can miss the decomposition that ends a real window. It assumes that by-products never return, so that an uphill cycle can run, that a dose of Si or B limits itself, and that just one layer of a compound film can react in a cycle, and mixes freely. It also assumes that H and a co-reactant's own species don't crowd the precursor's, though in DFT's layers they do. Many windows rest on that, so a note gives rev-vdW-DF2's value with shared crowding where it differs. Each cycle has its own list of steps, whose choice can change a carbon-bearing precursor's growth hundreds of times, and decide whether there is any. A full layer can jam, since a step's products need their whole size in it, which can give a false lack of growth. Growth can be very sensitive to those sizes: making one residue 7% smaller cut one cycle's a hundredfold, and giving fragments that differ only in H their own sizes, in place of one, moved some onsets by over 200 K, in several functionals alike. Growth counts as the film's where it's near its composition, the precursor doesn't go on depositing with its residues, and no one foreign solid stays favoured, with over one atom a nm² of its foreign elements on the face, through all the doses (in unlimited growth, the precursor's) of the last cycle, or of most of the last ones where they swing. One usually is after some dose, so a real film may be impure. Growth doesn't count as self-limited where a longer dose of the precursor, or of a co-reactant with Al or Zn, was found to raise the deposit steeply, to several layers. All four functionals put every checked deposition from a halide, a carbonyl or RuO4 too far uphill, by about half of its enthalpy's mean size, so a lack of growth, or etching, may be false even where they agree. This model missed our pass mark against published processes (70% of each outcome right, and temperatures within 50 K, better than guessing their median and 75% in order). So did an earlier version, whose cases guided its changes. It ran at its own doses, on flat faces, and is fitted to no case, but wasn't built blind to any. Growth counted, self-limited or not, at any temperature that the paper tried, unless one foreign solid stayed favoured. The figures are rev-vdW-DF2's. Its new cases are too few for a pass. Of 6 processes that grew the metal, it grew it in 3, but all of those are just old cases with one more dose. In 6 that grew an oxide or a nitride, it grew no metal, but nothing else either. For 7 precursors, its temperatures of decomposition were a mean 219 K from the published ones (42% of the absolute temperature; +162 K with its sign), or 120 K (23%; +40 K) if their carbon can become graphite, against 85 K for guessing their median. Many of the published ones are only upper bounds, and one is disputed. On the old cases, which are no test of the changes, it grew the metal in 19 of the 24 that did (RPBE in 4, and rev-vdW-DF2 in 2 if every adsorbate crowds every other), and wrongly in 3 of the 11 that didn't. It was off by 78 K (16%; +58 K) in 18 lowest reported temperatures of growth, against 47 K for guessing, and by 267 K (50%; +255 K) in 8 of decomposition, or 126 K (24%; +37 K) with graphite, against 86 K. Temperatures outside 50 to 650 °C count as those ends, and without graphite 9 of the 15 precursors didn't decompose below 650 °C. Most of the processes that grew the metal burn the ligands of Ru, Rh or Ir, and none confirms the model's growth from a chloride, or of a silicide or an aluminide. The model also missed our pass mark on published processes for Co, Cu, Ni, Pt, W and four nitrides, with no silicide or aluminide among them. They were listed beforehand, but the model was then changed after runs on closely related cycles, and a few weren't calculated. In rev-vdW-DF2 it grew the metal in 13 of 15 that did (7 if every adsorbate crowds every other, and 4 in RPBE), though two of those were only a Cu precursor's own decomposition. The count stayed at 13 until more of nitrogen's steps were added, which made it 14, but that came after these results had been seen, so the gain is no test. It grew the metal in just 2 of 12 more that had been set aside as poorer tests. It grew a conducting nitride in 2 of 10 that did, and only from 450 °C. Of 28 that gave an oxide, another nitride or nothing, it wrongly grew the conductor in 11 (4 with that crowding), and nothing in 14. With O₂ or O₃ as the only co-reactant, all 12 processes of Co, Cu, Ni and W really gave oxides, but it gave the metal in 7. It was off by a mean 122 K (23% of the absolute temperature; +89 K with its sign) in 11 lowest reported temperatures of growth, most of all on the nitrides, against 79 K for guessing their median. In 11 temperatures of decomposition, many only bounds and none on Cu or Ni, it was off by 264 K (51%; +264 K), or 135 K (26%; +84 K) with graphite, against 66 K. Those figures count as 650 °C the 2 that didn't grow below that, and the 7 that didn't decompose (1 with graphite)."], "members": [{"member": "Ru(0001)", "note": "None up to 923 K in RPBE. With shared crowding, none. How much of it would form wasn't calculated. At 350 °C rev-vdW-DF2 favours solid C after Ru(PhEt)(chd), by 0.70 eV an atom; and RuO2 after O2, by 0.64 eV an atom. The model keeps such atoms on top, for another dose to remove, so a real film may be less pure, or that solid. The precursor's carbon has no sink in the model's main runs, so any that stays shuts the face, and limits the growth by assumption. A lack of deposition by the precursor alone, or a window's upper end, is therefore no sign that it's stable. In the other limit, if its carbon can also become graphite with no barrier, which may be too easy, the precursor alone first goes on depositing at 225 °C in rev-vdW-DF2. Only bare C atoms and chains become graphite, so any other fragments can jam the face, and delay that by over 100 K. RuO2 leaves as fast as its vapour pressure in the model allows at 500 °C in RPBE. That rate is an upper bound, and the pressure can be several powers of ten off, so any etching, onset or end of growth there is unsure. At 225 °C in rev-vdW-DF2 the cycles don't settle, but swing, and their mean is given. Such swings need the model's uniform layer, and may not be real. Up to 400 °C the film is etched as RuO4 in only some functionals (350 to 400 °C in RPBE), so that may be their error.", "r²SCAN+rVV10": 648.0, "optB88-vdW": 623.0}, {"member": "Ru(10-11)", "note": "None up to 923 K in RPBE. With shared crowding, none. At 300 °C rev-vdW-DF2 favours solid C after Ru(PhEt)(chd), by 0.63 eV an atom; and RuO2 after O2, by 0.68 eV an atom. The model keeps such atoms on top, for another dose to remove, so a real film may be less pure, or that solid. At 375 °C in optB88-vdW the deposit rises in step with the precursor's dose, though the precursor alone deposits almost nothing. That run has only the shared steps, and may crowd the precursor's own O, N or Si differently, so either result may be false. The precursor's carbon has no sink in the model's main runs, so any that stays shuts the face, and limits the growth by assumption. A lack of deposition by the precursor alone, or a window's upper end, is therefore no sign that it's stable. In the other limit, if its carbon can also become graphite with no barrier, which may be too easy, the precursor alone first goes on depositing at 350 °C in rev-vdW-DF2. Only bare C atoms and chains become graphite, so any other fragments can jam the face, and delay that by over 100 K. RuO3 leaves as fast as its vapour pressure in the model allows at 625 to 650 °C in r²SCAN+rVV10. That rate is an upper bound, and the pressure can be several powers of ten off, so any etching, onset or end of growth there is unsure. Growth counts as self-limited at 425 to 500 °C in optB88-vdW, but may not be saturated, since at up to 100 K less the deposit rises steeply with a longer dose. Up to 400 °C the film is etched as RuO4 in only some functionals (325 to 400 °C in RPBE), so that may be their error. Near or below the simulated amounts of O*, DFT's layers rebuild the face or react, so their saturation is unsure, and a real face may go on reacting.", "rev-vdW-DF2": 473.0, "r²SCAN+rVV10": 498.0, "optB88-vdW": 473.0}, {"member": "Ru(10-15)", "note": "With shared crowding, none. At 275 °C, in most or all of the last cycles, rev-vdW-DF2 favours solid RuO2 after O2, by 0.70 eV an atom. The model keeps such atoms on top, for another dose to remove, so a real film may be less pure, or that solid. In the model all sites are alike, and each fragment and top has the best place that was found, so on this face every site can act as the step's edge, and the terraces have no paths of their own. As the precursor lands, a ligand already lets go of much of its hold on the metal, so its binding includes that, and its first barriers aren't those of the whole molecule. Whether a search finds such a form is partly chance, and can make similar precursors' binding differ by over 2 eV. The precursor's carbon has no sink in the model's main runs, so any that stays shuts the face, and limits the growth by assumption. A lack of deposition by the precursor alone, or a window's upper end, is therefore no sign that it's stable. In the other limit, if its carbon can also become graphite with no barrier, which may be too easy, the precursor alone first goes on depositing at 275 °C in rev-vdW-DF2. Only bare C atoms and chains become graphite, so any other fragments can jam the face, and delay that by over 100 K. RuO2 or RuO3 leaves as fast as its vapour pressure in the model allows at 550 to 650 °C in rev-vdW-DF2; 600 to 650 °C in r²SCAN+rVV10; 525 to 650 °C in optB88-vdW; 400 to 575 °C in RPBE. That rate is an upper bound, and the pressure can be several powers of ten off, so any etching, onset or end of growth there is unsure. At 275 °C in rev-vdW-DF2; 275 °C in r²SCAN+rVV10; 225 °C in RPBE the cycles don't settle, but swing, and their mean is given. Such swings need the model's uniform layer, and may not be real. Up to 400 °C the film is etched as RuO4 in only some functionals (350 to 400 °C in RPBE), so that may be their error. Near or below the simulated amounts of O*, DFT's layers rebuild the face or react, so their saturation is unsure, and a real face may go on reacting.", "rev-vdW-DF2": 548.0, "r²SCAN+rVV10": 548.0, "RPBE": 473.0}]}, {"quantity": "the lowest temperature at which the precursor by itself goes on depositing its metal, or a carbide, nitride, oxide or phosphide of it, in K", "methods_and_checks": ["Our own mean-field simulations of thermal ALD on one face of the film, every 25 °C from 50 to 650 °C, with rate constants from plane-wave DFT: rev-vdW-DF2's structures and vibrations, and each functional's single points. Doses are 10 Pa of the precursor for 2 s and 100 Pa of each co-reactant for 10 s. optB88-vdW is close kin to rev-vdW-DF2, and RPBE has no dispersion, which can give a molecule a false barrier to landing. The model has only the film's own surface and buries free carbon only where a quantity says so, so it can miss the decomposition that ends a real window. It assumes that by-products never return, so that an uphill cycle can run, that a dose of Si or B limits itself, and that just one layer of a compound film can react in a cycle, and mixes freely. It also assumes that H and a co-reactant's own species don't crowd the precursor's, though in DFT's layers they do. Many windows rest on that, so a note gives rev-vdW-DF2's value with shared crowding where it differs. Each cycle has its own list of steps, whose choice can change a carbon-bearing precursor's growth hundreds of times, and decide whether there is any. A full layer can jam, since a step's products need their whole size in it, which can give a false lack of growth. Growth can be very sensitive to those sizes: making one residue 7% smaller cut one cycle's a hundredfold, and giving fragments that differ only in H their own sizes, in place of one, moved some onsets by over 200 K, in several functionals alike. Growth counts as the film's where it's near its composition, the precursor doesn't go on depositing with its residues, and no one foreign solid stays favoured, with over one atom a nm² of its foreign elements on the face, through all the doses (in unlimited growth, the precursor's) of the last cycle, or of most of the last ones where they swing. One usually is after some dose, so a real film may be impure. Growth doesn't count as self-limited where a longer dose of the precursor, or of a co-reactant with Al or Zn, was found to raise the deposit steeply, to several layers. All four functionals put every checked deposition from a halide, a carbonyl or RuO4 too far uphill, by about half of its enthalpy's mean size, so a lack of growth, or etching, may be false even where they agree. This model missed our pass mark against published processes (70% of each outcome right, and temperatures within 50 K, better than guessing their median and 75% in order). So did an earlier version, whose cases guided its changes. It ran at its own doses, on flat faces, and is fitted to no case, but wasn't built blind to any. Growth counted, self-limited or not, at any temperature that the paper tried, unless one foreign solid stayed favoured. The figures are rev-vdW-DF2's. Its new cases are too few for a pass. Of 6 processes that grew the metal, it grew it in 3, but all of those are just old cases with one more dose. In 6 that grew an oxide or a nitride, it grew no metal, but nothing else either. For 7 precursors, its temperatures of decomposition were a mean 219 K from the published ones (42% of the absolute temperature; +162 K with its sign), or 120 K (23%; +40 K) if their carbon can become graphite, against 85 K for guessing their median. Many of the published ones are only upper bounds, and one is disputed. On the old cases, which are no test of the changes, it grew the metal in 19 of the 24 that did (RPBE in 4, and rev-vdW-DF2 in 2 if every adsorbate crowds every other), and wrongly in 3 of the 11 that didn't. It was off by 78 K (16%; +58 K) in 18 lowest reported temperatures of growth, against 47 K for guessing, and by 267 K (50%; +255 K) in 8 of decomposition, or 126 K (24%; +37 K) with graphite, against 86 K. Temperatures outside 50 to 650 °C count as those ends, and without graphite 9 of the 15 precursors didn't decompose below 650 °C. Most of the processes that grew the metal burn the ligands of Ru, Rh or Ir, and none confirms the model's growth from a chloride, or of a silicide or an aluminide. The model also missed our pass mark on published processes for Co, Cu, Ni, Pt, W and four nitrides, with no silicide or aluminide among them. They were listed beforehand, but the model was then changed after runs on closely related cycles, and a few weren't calculated. In rev-vdW-DF2 it grew the metal in 13 of 15 that did (7 if every adsorbate crowds every other, and 4 in RPBE), though two of those were only a Cu precursor's own decomposition. The count stayed at 13 until more of nitrogen's steps were added, which made it 14, but that came after these results had been seen, so the gain is no test. It grew the metal in just 2 of 12 more that had been set aside as poorer tests. It grew a conducting nitride in 2 of 10 that did, and only from 450 °C. Of 28 that gave an oxide, another nitride or nothing, it wrongly grew the conductor in 11 (4 with that crowding), and nothing in 14. With O₂ or O₃ as the only co-reactant, all 12 processes of Co, Cu, Ni and W really gave oxides, but it gave the metal in 7. It was off by a mean 122 K (23% of the absolute temperature; +89 K with its sign) in 11 lowest reported temperatures of growth, most of all on the nitrides, against 79 K for guessing their median. In 11 temperatures of decomposition, many only bounds and none on Cu or Ni, it was off by 264 K (51%; +264 K), or 135 K (26%; +84 K) with graphite, against 66 K. Those figures count as 650 °C the 2 that didn't grow below that, and the 7 that didn't decompose (1 with graphite)."], "members": [{"member": "Ru(0001)", "note": "No temperature can be given in rev-vdW-DF2, r²SCAN+rVV10 and RPBE. The precursor's carbon has no sink in the model's main runs, so any that stays shuts the face, and limits the growth by assumption. A lack of deposition by the precursor alone, or a window's upper end, is therefore no sign that it's stable. In the other limit, if its carbon can also become graphite with no barrier, which may be too easy, the precursor alone first goes on depositing at 225 °C in rev-vdW-DF2. Only bare C atoms and chains become graphite, so any other fragments can jam the face, and delay that by over 100 K.", "optB88-vdW": 773.0}, {"member": "Ru(10-11)", "note": "No temperature can be given in rev-vdW-DF2, r²SCAN+rVV10, optB88-vdW and RPBE. At 375 °C in optB88-vdW the deposit rises in step with the precursor's dose, though the precursor alone deposits almost nothing. That run has only the shared steps, and may crowd the precursor's own O, N or Si differently, so either result may be false. The precursor's carbon has no sink in the model's main runs, so any that stays shuts the face, and limits the growth by assumption. A lack of deposition by the precursor alone, or a window's upper end, is therefore no sign that it's stable. In the other limit, if its carbon can also become graphite with no barrier, which may be too easy, the precursor alone first goes on depositing at 350 °C in rev-vdW-DF2. Only bare C atoms and chains become graphite, so any other fragments can jam the face, and delay that by over 100 K."}, {"member": "Ru(10-15)", "note": "No temperature can be given in rev-vdW-DF2. In the model all sites are alike, and each fragment and top has the best place that was found, so on this face every site can act as the step's edge, and the terraces have no paths of their own. As the precursor lands, a ligand already lets go of much of its hold on the metal, so its binding includes that, and its first barriers aren't those of the whole molecule. Whether a search finds such a form is partly chance, and can make similar precursors' binding differ by over 2 eV. The precursor's carbon has no sink in the model's main runs, so any that stays shuts the face, and limits the growth by assumption. A lack of deposition by the precursor alone, or a window's upper end, is therefore no sign that it's stable. In the other limit, if its carbon can also become graphite with no barrier, which may be too easy, the precursor alone first goes on depositing at 275 °C in rev-vdW-DF2. Only bare C atoms and chains become graphite, so any other fragments can jam the face, and delay that by over 100 K.", "optB88-vdW": 423.0, "RPBE": 473.0}]}, {"quantity": "the lowest temperature at which one dose of the precursor by itself leaves a C atom a nm² in broken ligands, in K", "methods_and_checks": ["Our own mean-field simulations of thermal ALD on one face of the film, every 25 °C from 50 to 650 °C, with rate constants from plane-wave DFT: rev-vdW-DF2's structures and vibrations, and each functional's single points. Doses are 10 Pa of the precursor for 2 s and 100 Pa of each co-reactant for 10 s. optB88-vdW is close kin to rev-vdW-DF2, and RPBE has no dispersion, which can give a molecule a false barrier to landing. The model has only the film's own surface and buries free carbon only where a quantity says so, so it can miss the decomposition that ends a real window. It assumes that by-products never return, so that an uphill cycle can run, that a dose of Si or B limits itself, and that just one layer of a compound film can react in a cycle, and mixes freely. It also assumes that H and a co-reactant's own species don't crowd the precursor's, though in DFT's layers they do. Many windows rest on that, so a note gives rev-vdW-DF2's value with shared crowding where it differs. Each cycle has its own list of steps, whose choice can change a carbon-bearing precursor's growth hundreds of times, and decide whether there is any. A full layer can jam, since a step's products need their whole size in it, which can give a false lack of growth. Growth can be very sensitive to those sizes: making one residue 7% smaller cut one cycle's a hundredfold, and giving fragments that differ only in H their own sizes, in place of one, moved some onsets by over 200 K, in several functionals alike. Growth counts as the film's where it's near its composition, the precursor doesn't go on depositing with its residues, and no one foreign solid stays favoured, with over one atom a nm² of its foreign elements on the face, through all the doses (in unlimited growth, the precursor's) of the last cycle, or of most of the last ones where they swing. One usually is after some dose, so a real film may be impure. Growth doesn't count as self-limited where a longer dose of the precursor, or of a co-reactant with Al or Zn, was found to raise the deposit steeply, to several layers. All four functionals put every checked deposition from a halide, a carbonyl or RuO4 too far uphill, by about half of its enthalpy's mean size, so a lack of growth, or etching, may be false even where they agree. This model missed our pass mark against published processes (70% of each outcome right, and temperatures within 50 K, better than guessing their median and 75% in order). So did an earlier version, whose cases guided its changes. It ran at its own doses, on flat faces, and is fitted to no case, but wasn't built blind to any. Growth counted, self-limited or not, at any temperature that the paper tried, unless one foreign solid stayed favoured. The figures are rev-vdW-DF2's. Its new cases are too few for a pass. Of 6 processes that grew the metal, it grew it in 3, but all of those are just old cases with one more dose. In 6 that grew an oxide or a nitride, it grew no metal, but nothing else either. For 7 precursors, its temperatures of decomposition were a mean 219 K from the published ones (42% of the absolute temperature; +162 K with its sign), or 120 K (23%; +40 K) if their carbon can become graphite, against 85 K for guessing their median. Many of the published ones are only upper bounds, and one is disputed. On the old cases, which are no test of the changes, it grew the metal in 19 of the 24 that did (RPBE in 4, and rev-vdW-DF2 in 2 if every adsorbate crowds every other), and wrongly in 3 of the 11 that didn't. It was off by 78 K (16%; +58 K) in 18 lowest reported temperatures of growth, against 47 K for guessing, and by 267 K (50%; +255 K) in 8 of decomposition, or 126 K (24%; +37 K) with graphite, against 86 K. Temperatures outside 50 to 650 °C count as those ends, and without graphite 9 of the 15 precursors didn't decompose below 650 °C. Most of the processes that grew the metal burn the ligands of Ru, Rh or Ir, and none confirms the model's growth from a chloride, or of a silicide or an aluminide. The model also missed our pass mark on published processes for Co, Cu, Ni, Pt, W and four nitrides, with no silicide or aluminide among them. They were listed beforehand, but the model was then changed after runs on closely related cycles, and a few weren't calculated. In rev-vdW-DF2 it grew the metal in 13 of 15 that did (7 if every adsorbate crowds every other, and 4 in RPBE), though two of those were only a Cu precursor's own decomposition. The count stayed at 13 until more of nitrogen's steps were added, which made it 14, but that came after these results had been seen, so the gain is no test. It grew the metal in just 2 of 12 more that had been set aside as poorer tests. It grew a conducting nitride in 2 of 10 that did, and only from 450 °C. Of 28 that gave an oxide, another nitride or nothing, it wrongly grew the conductor in 11 (4 with that crowding), and nothing in 14. With O₂ or O₃ as the only co-reactant, all 12 processes of Co, Cu, Ni and W really gave oxides, but it gave the metal in 7. It was off by a mean 122 K (23% of the absolute temperature; +89 K with its sign) in 11 lowest reported temperatures of growth, most of all on the nitrides, against 79 K for guessing their median. In 11 temperatures of decomposition, many only bounds and none on Cu or Ni, it was off by 264 K (51%; +264 K), or 135 K (26%; +84 K) with graphite, against 66 K. Those figures count as 650 °C the 2 that didn't grow below that, and the 7 that didn't decompose (1 with graphite)."], "members": [{"member": "Ru(0001)", "note": "None up to 923 K in RPBE. Perhaps lower in rev-vdW-DF2, r²SCAN+rVV10 and optB88-vdW. The precursor's carbon has no sink in the model's main runs, so any that stays shuts the face, and limits the growth by assumption. A lack of deposition by the precursor alone, or a window's upper end, is therefore no sign that it's stable. In the other limit, if its carbon can also become graphite with no barrier, which may be too easy, the precursor alone first goes on depositing at 225 °C in rev-vdW-DF2. Only bare C atoms and chains become graphite, so any other fragments can jam the face, and delay that by over 100 K.", "rev-vdW-DF2": 323.0, "r²SCAN+rVV10": 323.0, "optB88-vdW": 323.0}, {"member": "Ru(10-11)", "note": "None up to 923 K in RPBE. Perhaps lower in rev-vdW-DF2, r²SCAN+rVV10 and optB88-vdW. At 375 °C in optB88-vdW the deposit rises in step with the precursor's dose, though the precursor alone deposits almost nothing. That run has only the shared steps, and may crowd the precursor's own O, N or Si differently, so either result may be false. The precursor's carbon has no sink in the model's main runs, so any that stays shuts the face, and limits the growth by assumption. A lack of deposition by the precursor alone, or a window's upper end, is therefore no sign that it's stable. In the other limit, if its carbon can also become graphite with no barrier, which may be too easy, the precursor alone first goes on depositing at 350 °C in rev-vdW-DF2. Only bare C atoms and chains become graphite, so any other fragments can jam the face, and delay that by over 100 K.", "rev-vdW-DF2": 323.0, "r²SCAN+rVV10": 323.0, "optB88-vdW": 323.0}, {"member": "Ru(10-15)", "note": "Perhaps lower in rev-vdW-DF2, r²SCAN+rVV10, optB88-vdW and RPBE. In the model all sites are alike, and each fragment and top has the best place that was found, so on this face every site can act as the step's edge, and the terraces have no paths of their own. As the precursor lands, a ligand already lets go of much of its hold on the metal, so its binding includes that, and its first barriers aren't those of the whole molecule. Whether a search finds such a form is partly chance, and can make similar precursors' binding differ by over 2 eV. The precursor's carbon has no sink in the model's main runs, so any that stays shuts the face, and limits the growth by assumption. A lack of deposition by the precursor alone, or a window's upper end, is therefore no sign that it's stable. In the other limit, if its carbon can also become graphite with no barrier, which may be too easy, the precursor alone first goes on depositing at 275 °C in rev-vdW-DF2. Only bare C atoms and chains become graphite, so any other fragments can jam the face, and delay that by over 100 K.", "rev-vdW-DF2": 323.0, "r²SCAN+rVV10": 323.0, "optB88-vdW": 323.0, "RPBE": 323.0}], "agreement": {"margin": 25.0, "all methods but RPBE": {"on_each_member's_sign": {"agree": 3, "disagree": 0}, "on_each_pair's_order": {"agree": 0, "disagree": 0, "too_close_to_tell": 3}}, "all methods": {"on_each_member's_sign": {"agree": 3, "disagree": 0}, "on_each_pair's_order": {"agree": 0, "disagree": 0, "too_close_to_tell": 3}}, "r²SCAN+rVV10 against rev-vdW-DF2": {"on_each_member's_sign": {"agree": 3, "disagree": 0}, "on_each_pair's_order": {"agree": 0, "disagree": 0, "too_close_to_tell": 3}, "mean_difference": 0.0, "mean_absolute_difference_as_percent_of_the_mean_size": 0.0, "mean_absolute_difference_in_changes_between_members_as_percent_of_their_mean_size": null}, "optB88-vdW against rev-vdW-DF2": {"on_each_member's_sign": {"agree": 3, "disagree": 0}, "on_each_pair's_order": {"agree": 0, "disagree": 0, "too_close_to_tell": 3}, "mean_difference": 0.0, "mean_absolute_difference_as_percent_of_the_mean_size": 0.0, "mean_absolute_difference_in_changes_between_members_as_percent_of_their_mean_size": null}}}, {"quantity": "the lowest temperature at which the precursor by itself goes on depositing if its carbon can also become graphite with no barrier, in K", "methods_and_checks": ["Our own mean-field simulations of thermal ALD on one face of the film, every 25 °C from 50 to 650 °C, with rate constants from plane-wave DFT: rev-vdW-DF2's structures and vibrations, and each functional's single points. Doses are 10 Pa of the precursor for 2 s and 100 Pa of each co-reactant for 10 s. optB88-vdW is close kin to rev-vdW-DF2, and RPBE has no dispersion, which can give a molecule a false barrier to landing. The model has only the film's own surface and buries free carbon only where a quantity says so, so it can miss the decomposition that ends a real window. It assumes that by-products never return, so that an uphill cycle can run, that a dose of Si or B limits itself, and that just one layer of a compound film can react in a cycle, and mixes freely. It also assumes that H and a co-reactant's own species don't crowd the precursor's, though in DFT's layers they do. Many windows rest on that, so a note gives rev-vdW-DF2's value with shared crowding where it differs. Each cycle has its own list of steps, whose choice can change a carbon-bearing precursor's growth hundreds of times, and decide whether there is any. A full layer can jam, since a step's products need their whole size in it, which can give a false lack of growth. Growth can be very sensitive to those sizes: making one residue 7% smaller cut one cycle's a hundredfold, and giving fragments that differ only in H their own sizes, in place of one, moved some onsets by over 200 K, in several functionals alike. Growth counts as the film's where it's near its composition, the precursor doesn't go on depositing with its residues, and no one foreign solid stays favoured, with over one atom a nm² of its foreign elements on the face, through all the doses (in unlimited growth, the precursor's) of the last cycle, or of most of the last ones where they swing. One usually is after some dose, so a real film may be impure. Growth doesn't count as self-limited where a longer dose of the precursor, or of a co-reactant with Al or Zn, was found to raise the deposit steeply, to several layers. All four functionals put every checked deposition from a halide, a carbonyl or RuO4 too far uphill, by about half of its enthalpy's mean size, so a lack of growth, or etching, may be false even where they agree. This model missed our pass mark against published processes (70% of each outcome right, and temperatures within 50 K, better than guessing their median and 75% in order). So did an earlier version, whose cases guided its changes. It ran at its own doses, on flat faces, and is fitted to no case, but wasn't built blind to any. Growth counted, self-limited or not, at any temperature that the paper tried, unless one foreign solid stayed favoured. The figures are rev-vdW-DF2's. Its new cases are too few for a pass. Of 6 processes that grew the metal, it grew it in 3, but all of those are just old cases with one more dose. In 6 that grew an oxide or a nitride, it grew no metal, but nothing else either. For 7 precursors, its temperatures of decomposition were a mean 219 K from the published ones (42% of the absolute temperature; +162 K with its sign), or 120 K (23%; +40 K) if their carbon can become graphite, against 85 K for guessing their median. Many of the published ones are only upper bounds, and one is disputed. On the old cases, which are no test of the changes, it grew the metal in 19 of the 24 that did (RPBE in 4, and rev-vdW-DF2 in 2 if every adsorbate crowds every other), and wrongly in 3 of the 11 that didn't. It was off by 78 K (16%; +58 K) in 18 lowest reported temperatures of growth, against 47 K for guessing, and by 267 K (50%; +255 K) in 8 of decomposition, or 126 K (24%; +37 K) with graphite, against 86 K. Temperatures outside 50 to 650 °C count as those ends, and without graphite 9 of the 15 precursors didn't decompose below 650 °C. Most of the processes that grew the metal burn the ligands of Ru, Rh or Ir, and none confirms the model's growth from a chloride, or of a silicide or an aluminide. The model also missed our pass mark on published processes for Co, Cu, Ni, Pt, W and four nitrides, with no silicide or aluminide among them. They were listed beforehand, but the model was then changed after runs on closely related cycles, and a few weren't calculated. In rev-vdW-DF2 it grew the metal in 13 of 15 that did (7 if every adsorbate crowds every other, and 4 in RPBE), though two of those were only a Cu precursor's own decomposition. The count stayed at 13 until more of nitrogen's steps were added, which made it 14, but that came after these results had been seen, so the gain is no test. It grew the metal in just 2 of 12 more that had been set aside as poorer tests. It grew a conducting nitride in 2 of 10 that did, and only from 450 °C. Of 28 that gave an oxide, another nitride or nothing, it wrongly grew the conductor in 11 (4 with that crowding), and nothing in 14. With O₂ or O₃ as the only co-reactant, all 12 processes of Co, Cu, Ni and W really gave oxides, but it gave the metal in 7. It was off by a mean 122 K (23% of the absolute temperature; +89 K with its sign) in 11 lowest reported temperatures of growth, most of all on the nitrides, against 79 K for guessing their median. In 11 temperatures of decomposition, many only bounds and none on Cu or Ni, it was off by 264 K (51%; +264 K), or 135 K (26%; +84 K) with graphite, against 66 K. Those figures count as 650 °C the 2 that didn't grow below that, and the 7 that didn't decompose (1 with graphite)."], "members": [{"member": "Ru(0001)", "note": "No temperature can be given in RPBE. The precursor's carbon has no sink in the model's main runs, so any that stays shuts the face, and limits the growth by assumption. A lack of deposition by the precursor alone, or a window's upper end, is therefore no sign that it's stable. In the other limit, if its carbon can also become graphite with no barrier, which may be too easy, the precursor alone first goes on depositing at 225 °C in rev-vdW-DF2. Only bare C atoms and chains become graphite, so any other fragments can jam the face, and delay that by over 100 K.", "rev-vdW-DF2": 498.0, "r²SCAN+rVV10": 548.0, "optB88-vdW": 498.0}, {"member": "Ru(10-11)", "note": "No temperature can be given in RPBE. At 375 °C in optB88-vdW the deposit rises in step with the precursor's dose, though the precursor alone deposits almost nothing. That run has only the shared steps, and may crowd the precursor's own O, N or Si differently, so either result may be false. The precursor's carbon has no sink in the model's main runs, so any that stays shuts the face, and limits the growth by assumption. A lack of deposition by the precursor alone, or a window's upper end, is therefore no sign that it's stable. In the other limit, if its carbon can also become graphite with no barrier, which may be too easy, the precursor alone first goes on depositing at 350 °C in rev-vdW-DF2. Only bare C atoms and chains become graphite, so any other fragments can jam the face, and delay that by over 100 K.", "rev-vdW-DF2": 623.0, "r²SCAN+rVV10": 673.0}, {"member": "Ru(10-15)", "note": "In the model all sites are alike, and each fragment and top has the best place that was found, so on this face every site can act as the step's edge, and the terraces have no paths of their own. As the precursor lands, a ligand already lets go of much of its hold on the metal, so its binding includes that, and its first barriers aren't those of the whole molecule. Whether a search finds such a form is partly chance, and can make similar precursors' binding differ by over 2 eV. The precursor's carbon has no sink in the model's main runs, so any that stays shuts the face, and limits the growth by assumption. A lack of deposition by the precursor alone, or a window's upper end, is therefore no sign that it's stable. In the other limit, if its carbon can also become graphite with no barrier, which may be too easy, the precursor alone first goes on depositing at 275 °C in rev-vdW-DF2. Only bare C atoms and chains become graphite, so any other fragments can jam the face, and delay that by over 100 K.", "rev-vdW-DF2": 548.0, "optB88-vdW": 423.0, "RPBE": 473.0}]}, {"quantity": "the width of the film's window of self-limited growth up to 400 °C, in K (25 for each temperature in it)", "methods_and_checks": ["Our own mean-field simulations of thermal ALD on one face of the film, every 25 °C from 50 to 650 °C, with rate constants from plane-wave DFT: rev-vdW-DF2's structures and vibrations, and each functional's single points. Doses are 10 Pa of the precursor for 2 s and 100 Pa of each co-reactant for 10 s. optB88-vdW is close kin to rev-vdW-DF2, and RPBE has no dispersion, which can give a molecule a false barrier to landing. The model has only the film's own surface and buries free carbon only where a quantity says so, so it can miss the decomposition that ends a real window. It assumes that by-products never return, so that an uphill cycle can run, that a dose of Si or B limits itself, and that just one layer of a compound film can react in a cycle, and mixes freely. It also assumes that H and a co-reactant's own species don't crowd the precursor's, though in DFT's layers they do. Many windows rest on that, so a note gives rev-vdW-DF2's value with shared crowding where it differs. Each cycle has its own list of steps, whose choice can change a carbon-bearing precursor's growth hundreds of times, and decide whether there is any. A full layer can jam, since a step's products need their whole size in it, which can give a false lack of growth. Growth can be very sensitive to those sizes: making one residue 7% smaller cut one cycle's a hundredfold, and giving fragments that differ only in H their own sizes, in place of one, moved some onsets by over 200 K, in several functionals alike. Growth counts as the film's where it's near its composition, the precursor doesn't go on depositing with its residues, and no one foreign solid stays favoured, with over one atom a nm² of its foreign elements on the face, through all the doses (in unlimited growth, the precursor's) of the last cycle, or of most of the last ones where they swing. One usually is after some dose, so a real film may be impure. Growth doesn't count as self-limited where a longer dose of the precursor, or of a co-reactant with Al or Zn, was found to raise the deposit steeply, to several layers. All four functionals put every checked deposition from a halide, a carbonyl or RuO4 too far uphill, by about half of its enthalpy's mean size, so a lack of growth, or etching, may be false even where they agree. This model missed our pass mark against published processes (70% of each outcome right, and temperatures within 50 K, better than guessing their median and 75% in order). So did an earlier version, whose cases guided its changes. It ran at its own doses, on flat faces, and is fitted to no case, but wasn't built blind to any. Growth counted, self-limited or not, at any temperature that the paper tried, unless one foreign solid stayed favoured. The figures are rev-vdW-DF2's. Its new cases are too few for a pass. Of 6 processes that grew the metal, it grew it in 3, but all of those are just old cases with one more dose. In 6 that grew an oxide or a nitride, it grew no metal, but nothing else either. For 7 precursors, its temperatures of decomposition were a mean 219 K from the published ones (42% of the absolute temperature; +162 K with its sign), or 120 K (23%; +40 K) if their carbon can become graphite, against 85 K for guessing their median. Many of the published ones are only upper bounds, and one is disputed. On the old cases, which are no test of the changes, it grew the metal in 19 of the 24 that did (RPBE in 4, and rev-vdW-DF2 in 2 if every adsorbate crowds every other), and wrongly in 3 of the 11 that didn't. It was off by 78 K (16%; +58 K) in 18 lowest reported temperatures of growth, against 47 K for guessing, and by 267 K (50%; +255 K) in 8 of decomposition, or 126 K (24%; +37 K) with graphite, against 86 K. Temperatures outside 50 to 650 °C count as those ends, and without graphite 9 of the 15 precursors didn't decompose below 650 °C. Most of the processes that grew the metal burn the ligands of Ru, Rh or Ir, and none confirms the model's growth from a chloride, or of a silicide or an aluminide. The model also missed our pass mark on published processes for Co, Cu, Ni, Pt, W and four nitrides, with no silicide or aluminide among them. They were listed beforehand, but the model was then changed after runs on closely related cycles, and a few weren't calculated. In rev-vdW-DF2 it grew the metal in 13 of 15 that did (7 if every adsorbate crowds every other, and 4 in RPBE), though two of those were only a Cu precursor's own decomposition. The count stayed at 13 until more of nitrogen's steps were added, which made it 14, but that came after these results had been seen, so the gain is no test. It grew the metal in just 2 of 12 more that had been set aside as poorer tests. It grew a conducting nitride in 2 of 10 that did, and only from 450 °C. Of 28 that gave an oxide, another nitride or nothing, it wrongly grew the conductor in 11 (4 with that crowding), and nothing in 14. With O₂ or O₃ as the only co-reactant, all 12 processes of Co, Cu, Ni and W really gave oxides, but it gave the metal in 7. It was off by a mean 122 K (23% of the absolute temperature; +89 K with its sign) in 11 lowest reported temperatures of growth, most of all on the nitrides, against 79 K for guessing their median. In 11 temperatures of decomposition, many only bounds and none on Cu or Ni, it was off by 264 K (51%; +264 K), or 135 K (26%; +84 K) with graphite, against 66 K. Those figures count as 650 °C the 2 that didn't grow below that, and the 7 that didn't decompose (1 with graphite)."], "members": [{"member": "Ru(0001)", "note": "With shared crowding, 0 K. The precursor's own deposition leaves 0 K of rev-vdW-DF2's window if its carbon can also become graphite with no barrier. At 350 °C rev-vdW-DF2 favours solid C after Ru(PhEt)(chd), by 0.70 eV an atom; and RuO2 after O2, by 0.64 eV an atom. The model keeps such atoms on top, for another dose to remove, so a real film may be less pure, or that solid. The precursor's carbon has no sink in the model's main runs, so any that stays shuts the face, and limits the growth by assumption. A lack of deposition by the precursor alone, or a window's upper end, is therefore no sign that it's stable. In the other limit, if its carbon can also become graphite with no barrier, which may be too easy, the precursor alone first goes on depositing at 225 °C in rev-vdW-DF2. Only bare C atoms and chains become graphite, so any other fragments can jam the face, and delay that by over 100 K. RuO2 leaves as fast as its vapour pressure in the model allows at 500 °C in RPBE. That rate is an upper bound, and the pressure can be several powers of ten off, so any etching, onset or end of growth there is unsure. At 225 °C in rev-vdW-DF2 the cycles don't settle, but swing, and their mean is given. Such swings need the model's uniform layer, and may not be real. Up to 400 °C the film is etched as RuO4 in only some functionals (350 to 400 °C in RPBE), so that may be their error.", "rev-vdW-DF2": 125.0, "r²SCAN+rVV10": 50.0, "optB88-vdW": 75.0, "RPBE": 0.0}, {"member": "Ru(10-11)", "note": "With shared crowding, 0 K. The precursor's own deposition leaves 175 K of rev-vdW-DF2's window if its carbon can also become graphite with no barrier. At 300 °C rev-vdW-DF2 favours solid C after Ru(PhEt)(chd), by 0.63 eV an atom; and RuO2 after O2, by 0.68 eV an atom. The model keeps such atoms on top, for another dose to remove, so a real film may be less pure, or that solid. At 375 °C in optB88-vdW the deposit rises in step with the precursor's dose, though the precursor alone deposits almost nothing. That run has only the shared steps, and may crowd the precursor's own O, N or Si differently, so either result may be false. The precursor's carbon has no sink in the model's main runs, so any that stays shuts the face, and limits the growth by assumption. A lack of deposition by the precursor alone, or a window's upper end, is therefore no sign that it's stable. In the other limit, if its carbon can also become graphite with no barrier, which may be too easy, the precursor alone first goes on depositing at 350 °C in rev-vdW-DF2. Only bare C atoms and chains become graphite, so any other fragments can jam the face, and delay that by over 100 K. RuO3 leaves as fast as its vapour pressure in the model allows at 625 to 650 °C in r²SCAN+rVV10. That rate is an upper bound, and the pressure can be several powers of ten off, so any etching, onset or end of growth there is unsure. Growth counts as self-limited at 425 to 500 °C in optB88-vdW, but may not be saturated, since at up to 100 K less the deposit rises steeply with a longer dose. Up to 400 °C the film is etched as RuO4 in only some functionals (325 to 400 °C in RPBE), so that may be their error. Near or below the simulated amounts of O*, DFT's layers rebuild the face or react, so their saturation is unsure, and a real face may go on reacting.", "rev-vdW-DF2": 225.0, "r²SCAN+rVV10": 200.0, "optB88-vdW": 175.0, "RPBE": 0.0}, {"member": "Ru(10-15)", "note": "In the model all sites are alike, and each fragment and top has the best place that was found, so on this face every site can act as the step's edge, and the terraces have no paths of their own. As the precursor lands, a ligand already lets go of much of its hold on the metal, so its binding includes that, and its first barriers aren't those of the whole molecule. Whether a search finds such a form is partly chance, and can make similar precursors' binding differ by over 2 eV. The precursor's carbon has no sink in the model's main runs, so any that stays shuts the face, and limits the growth by assumption. A lack of deposition by the precursor alone, or a window's upper end, is therefore no sign that it's stable. In the other limit, if its carbon can also become graphite with no barrier, which may be too easy, the precursor alone first goes on depositing at 275 °C in rev-vdW-DF2. Only bare C atoms and chains become graphite, so any other fragments can jam the face, and delay that by over 100 K. RuO2 or RuO3 leaves as fast as its vapour pressure in the model allows at 550 to 650 °C in rev-vdW-DF2; 600 to 650 °C in r²SCAN+rVV10; 525 to 650 °C in optB88-vdW; 400 to 575 °C in RPBE. That rate is an upper bound, and the pressure can be several powers of ten off, so any etching, onset or end of growth there is unsure. At 275 °C in rev-vdW-DF2; 275 °C in r²SCAN+rVV10; 225 °C in RPBE the cycles don't settle, but swing, and their mean is given. Such swings need the model's uniform layer, and may not be real. Up to 400 °C the film is etched as RuO4 in only some functionals (350 to 400 °C in RPBE), so that may be their error. Near or below the simulated amounts of O*, DFT's layers rebuild the face or react, so their saturation is unsure, and a real face may go on reacting.", "rev-vdW-DF2": 0.0, "r²SCAN+rVV10": 0.0, "optB88-vdW": 0.0, "RPBE": 0.0}], "agreement": {"margin": 25.0, "all methods but RPBE": {"on_each_member's_sign": {"agree": 2, "disagree": 0, "too_close_to_tell": 1}, "on_each_pair's_order": {"agree": 3, "disagree": 0}}, "all methods": {"on_each_member's_sign": {"agree": 0, "disagree": 0, "too_close_to_tell": 3}, "on_each_pair's_order": {"agree": 0, "disagree": 0, "too_close_to_tell": 3}}, "r²SCAN+rVV10 against rev-vdW-DF2": {"on_each_member's_sign": {"agree": 2, "disagree": 0, "too_close_to_tell": 1}, "on_each_pair's_order": {"agree": 3, "disagree": 0}, "mean_difference": -33.3, "mean_absolute_difference_as_percent_of_the_mean_size": 28.6, "mean_absolute_difference_in_changes_between_members_as_percent_of_their_mean_size": 33.3}, "optB88-vdW against rev-vdW-DF2": {"on_each_member's_sign": {"agree": 2, "disagree": 0, "too_close_to_tell": 1}, "on_each_pair's_order": {"agree": 3, "disagree": 0}, "mean_difference": -33.3, "mean_absolute_difference_as_percent_of_the_mean_size": 28.6, "mean_absolute_difference_in_changes_between_members_as_percent_of_their_mean_size": 22.2}, "RPBE against rev-vdW-DF2": {"on_each_member's_sign": {"agree": 0, "disagree": 0, "too_close_to_tell": 3}, "on_each_pair's_order": {"agree": 0, "disagree": 0, "too_close_to_tell": 3}, "mean_difference": -117.0, "mean_absolute_difference_as_percent_of_the_mean_size": 100.0, "mean_absolute_difference_in_changes_between_members_as_percent_of_their_mean_size": 100.0}}}]}